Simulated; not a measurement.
{"material": "amorphous Al₇₁La₂₄Si₅ oxide", "family": "silicate, aluminate and oxynitride glasses", "design": {"Al": 71, "Mg": 0, "Sr": 0, "La": 24, "Y": 0, "Sc": 0, "Ta": 0, "Ti": 0, "nitrogen": 0}, "nominal_atomic_percent": {"Al": 28.12, "La": 9.51, "Si": 1.98, "O": 60.4}, "method": "One small cell of this glass, which a learned potential quenched from the melt. r²SCAN in the DFT code relaxed the atoms without spin, in a cell whose volume the potential had set, and HSE06 was run on the result. A gap lies between a cell's highest filled and lowest empty levels at Γ, so tail and defect states count. The formation energy is from the elements' crystals and O₂ and N₂ molecules, with no correction. The quench is many orders of magnitude faster than any real melt's, and the glass has no hydrogen or pores, so a deposited film may be denser or lighter. This composition may crystallise or unmix when it is really melted.", "check_against_measurements": "None of these values has been checked against measurements.", "atoms_in_the_cell": {"Al": 23, "La": 7, "O": 49, "Si": 2}, "shows_crystalline_order": false, "formation_energy_ev_per_atom": -3.275, "r2scan_gap_ev": 4.329, "hse06_gap_ev": 5.44, "relaxation": {"converged": true, "steps": 8, "energy_change_ev": -0.094, "largest_force_left_ev_per_angstrom": 0.052}, "structure_from_the_learned_potential": {"cubic_cell_side_angstrom": 10.201, "positions_angstrom": {"Al": [[7.679, 6.672, 0.589], [5.593, 9.907, 4.88], [6.977, 1.864, 6.752], [7.507, 8.125, 3.538], [6.38, 4.325, 4.692], [3.658, 0.187, 7.521], [9.048, 9.227, 9.276], [9.719, 4.253, 0.137], [4.445, 3.246, 6.94], [1.155, 8.512, 7.502], [3.189, 9.178, 10.039], [4.188, 6.04, 6.137], [1.039, 5.036, 2.232], [9.177, 3.252, 3.344], [2.979, 8.67, 5.038], [0.553, 1.799, 8.642], [3.865, 3.626, 2.564], [3.815, 0.561, 2.64], [4.682, 6.627, 9.322], [1.768, 6.442, 9.518], [6.25, 0.181, 9.369], [0.343, 7.959, 1.473], [3.319, 3.668, 9.7]], "La": [[9.446, 0.042, 5.379], [0.86, 1.147, 1.662], [4.564, 6.889, 2.758], [1.688, 2.782, 5.401], [0.248, 6.302, 5.102], [6.491, 3.314, 0.021], [7.102, 7.188, 7.11]], "O": [[0.345, 4.33, 6.544], [4.731, 3.589, 8.612], [4.651, 6.943, 7.59], [6.68, 1.657, 8.474], [4.192, 9.592, 6.005], [0.555, 4.356, 3.858], [8.593, 7.789, 4.907], [0.442, 6.658, 2.652], [3.079, 0.235, 1.086], [1.886, 2.627, 9.52], [10.086, 1.793, 3.96], [1.389, 6.834, 7.87], [2.791, 4.996, 2.39], [7.822, 9.82, 3.055], [3.43, 4.453, 6.193], [6.469, 0.732, 0.849], [3.082, 2.112, 3.172], [3.453, 9.286, 3.494], [4.322, 3.239, 0.914], [7.028, 7.119, 2.168], [7.331, 9.116, 8.919], [8.195, 4.969, 0.507], [6.925, 0.352, 5.849], [3.284, 5.494, 9.608], [9.93, 0.559, 9.678], [0.812, 5.38, 0.329], [8.521, 2.601, 6.586], [7.797, 2.238, 2.43], [8.252, 5.233, 7.42], [6.389, 6.352, 9.597], [1.671, 7.995, 0.243], [5.256, 4.37, 3.314], [9.635, 8.816, 7.662], [5.903, 3.034, 5.943], [3.512, 1.785, 6.871], [5.531, 0.757, 3.296], [0.308, 9.417, 2.391], [5.93, 8.293, 4.317], [8.061, 4.267, 4.246], [9.088, 7.855, 0.319], [1.368, 8.78, 5.733], [0.671, 1.336, 6.962], [4.588, 10.068, 8.983], [10.107, 3.48, 1.685], [4.26, 7.829, 0.35], [3.275, 6.948, 4.923], [9.579, 3.315, 8.822], [5.86, 5.779, 5.569], [2.341, 9.508, 8.354]], "Si": [[6.986, 0.845, 2.401], [9.171, 3.925, 7.262]]}}, "structure_relaxed_by_dft": {"cubic_cell_side_angstrom": 10.201, "positions_angstrom": {"Al": [[7.677, 6.659, 0.607], [5.563, 9.917, 4.884], [6.993, 1.866, 6.733], [7.455, 8.141, 3.514], [6.429, 4.35, 4.666], [3.653, 0.196, 7.531], [9.043, 9.216, 9.282], [9.742, 4.243, 0.153], [4.486, 3.254, 6.92], [1.137, 8.495, 7.501], [3.189, 9.183, 10.038], [4.223, 6.039, 6.119], [1.044, 5.021, 2.254], [9.184, 3.245, 3.364], [2.952, 8.661, 5.034], [0.565, 1.766, 8.631], [3.88, 3.628, 2.552], [3.8, 0.568, 2.628], [4.678, 6.625, 9.32], [1.762, 6.451, 9.54], [6.25, 0.216, 9.379], [0.338, 7.952, 1.512], [3.318, 3.676, 9.668]], "La": [[9.469, 10.183, 5.288], [0.859, 1.12, 1.677], [4.517, 6.881, 2.743], [1.727, 2.772, 5.405], [0.07, 6.195, 5.113], [6.486, 3.384, 10.181], [7.097, 7.198, 7.116]], "O": [[0.392, 4.282, 6.594], [4.742, 3.636, 8.588], [4.697, 6.934, 7.584], [6.684, 1.674, 8.453], [4.161, 9.597, 6.0], [0.584, 4.333, 3.881], [8.53, 7.819, 4.891], [0.399, 6.628, 2.666], [3.074, 0.248, 1.074], [1.888, 2.63, 9.481], [10.104, 1.773, 3.963], [1.402, 6.835, 7.892], [2.804, 5.005, 2.396], [7.794, 9.826, 3.016], [3.478, 4.452, 6.163], [6.461, 0.807, 0.852], [3.072, 2.125, 3.147], [3.38, 9.305, 3.487], [4.324, 3.274, 0.889], [6.998, 7.095, 2.177], [7.318, 9.128, 8.962], [8.224, 4.972, 0.513], [6.914, 0.35, 5.837], [3.281, 5.508, 9.606], [9.954, 0.533, 9.693], [0.823, 5.373, 0.344], [8.541, 2.596, 6.575], [7.76, 2.266, 2.527], [8.32, 5.252, 7.365], [6.364, 6.277, 9.645], [1.672, 7.999, 0.285], [5.278, 4.37, 3.305], [9.611, 8.78, 7.667], [5.947, 3.056, 5.924], [3.556, 1.795, 6.87], [5.5, 0.758, 3.299], [0.287, 9.398, 2.461], [5.886, 8.322, 4.285], [8.13, 4.36, 4.252], [9.082, 7.854, 0.346], [1.339, 8.738, 5.727], [0.688, 1.296, 6.952], [4.595, 10.084, 8.983], [10.116, 3.472, 1.706], [4.275, 7.846, 0.331], [3.326, 6.959, 4.911], [9.55, 3.284, 8.846], [5.904, 5.798, 5.55], [2.335, 9.501, 8.353]], "Si": [[6.963, 0.873, 2.409], [9.195, 3.897, 7.283]]}}, "run_times": ["a learned potential's quench at 7 K/ps in LAMMPS, 4 melts to a run, 4 runs (399 atoms): 2,987 to 3,043 s each on 4 vCPUs (Intel Xeon).", "a learned potential's quench of 6 small cells in LAMMPS (81 atoms): 216 s on 4 vCPUs (AMD EPYC).", "r²SCAN relaxation, 6 runs (78 to 81 atoms): 21 to 95 s each on 16 vCPUs (AMD EPYC, Intel Xeon).", "r²SCAN single point, 6 runs (78 to 81 atoms): 9 to 14 s each on 16 vCPUs (Intel Xeon).", "HSE06 single point, 6 runs (78 to 81 atoms): 18 to 53 s each on 16 vCPUs (Intel Xeon)."]}